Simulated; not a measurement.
{"material": "Fd-3m ZrW₂(111) on P4₂/mnm TiO₂(101)", "family": "metals on semiconductors and insulators", "design": {"substrate": "TiO2", "film": "ZrW2", "fit": 1}, "method": "One abrupt interface between two stoichiometric slabs in vacuum, at 0 K, with the film strained to the substrate. Indices are on the axes of each space group's standard setting. Each crystal was relaxed beforehand in r²SCAN+rVV10 in VASP. The learned potential PET-MAD ranked its faces and endings, and with D3 chose the arrangement, and but for magnetic metals and some other magnets set the film's thinning and inner displacements and each slab's far face, which DFT holds as they are. r²SCAN+rVV10 in our DFT code (PAW, 480 eV, dipole correction) relaxed up to 6 Å on each side of the interface, and the same atoms of each slab alone, for up to three pairs of endings. The values are those of the pair with the highest work of separation less the cost of its two cuts, which is the potential's less what the bare slabs gain in DFT. Band edges are those of the unstrained bulk crystals in HSE06, plus any spin–orbit shift from r²SCAN in VASP, lined up by the atoms' potentials in each slab's middle, and followed to the interface along any field there.", "check_against_measurements": {"summary": "The barriers were compared with published measurements on 249 pairs, whatever face was measured and with a pair's two barriers related by its measured gap, and were 0.45 eV off for electrons and 0.53 for holes (root mean square), with the largest misses on wide gaps. Their differences between two substrates under one metal beat predicting none, though for electrons only narrowly without the gaps of over 5 eV, but those between two metals on one substrate didn't: they were 0.44 eV off against 0.38, though 70% of those measured at 0.2 eV or more had the right sign. The works were compared with those of 62 pairs, mostly from liquid drops on ceramics or glass and then raised by 28% (the median by which the solid metals' calculated surface energies exceed their liquids' measured surface tensions), and were 0.76 J/m² too high on average, most of all on nitrides, SiC and diamond, and their differences were worse than predicting none (1.04 against 0.54 J/m²). The dipole is unchecked. Where two metals' barriers were calculated to differ by 0.65 eV or more, the measured difference was typically a third of that, so a ranking of metals is the calculation's, and may not hold in real contacts. The 25 electron barriers that were calculated at 0.6 eV or less, with 1.5 eV or more for holes, were 0.5 eV too low on average. About a fifth of the library was added after this comparison: most of its magnets, ordered alloys and semimetals, every crystal of over 24 atoms, and those with Pr, Nd or a noble gas. Eleven electron barriers with those metals, seven of them Cr's, were then 0.77 eV off, or 0.43 without Cr on BN, which was 2.2 eV too low. Three more were stopped unfinished.", "properties": {"electron barrier": {"bar": "missed, with an error in a change of substrate of 0.63 eV, against a bar of 0.40 and 1.31 for predicting no change", "least_change_taken_as_resolved": "0.65 eV"}, "hole barrier": {"bar": "missed, with an error in a change of substrate of 0.80 eV, against a bar of 0.40 and 1.71 for predicting no change", "least_change_taken_as_resolved": "0.8 eV"}}, "failed": {"a barrier's change between two metals on one substrate": "an error of 0.44 eV, against a bar of 0.40 and 0.38 for predicting no change", "work of separation": "an error in a change of 1.04 J/m², against a bar of 0.45 and 0.54 for predicting no change"}}, "known_limit": "Against measurements of liquid metals on crystals with a gap, this method's works of separation did worse than predicting no change. They are those of ideal, clean faces, and can be many times the measured ones, above all on diamond, SiC and nitrides.", "warnings": ["Nothing tests how far the two crystals would react in time, or whether this interface could be grown. Other faces, endings or oxygen contents can give very different values."], "caution": "Some of these results are doubtful; see the notes after them.", "substrate": {"formula": "TiO2", "space_group": "P4_2/mnm", "lattice_lengths_A": [4.587, 4.587, 2.957], "face": "(101)", "cells_in_the_ending": 1, "outer_planes_before_relaxing": "O₂, Ti₂ at 0.8 Å, O₂ at 1.5 Å, O₂ at 2.5 Å", "on_the_relaxed_bare_face": "each element's outermost atom lies at a depth of 0.0 Å for O and 0.8 Å for Ti", "hse06_gap_eV": 3.37, "r2scan_rvv10_gap_without_spin_orbit_coupling_eV": 2.21, "spin_orbit_coupling_included": false, "bare_ionisation_energy_eV": 7.54, "bare_electron_affinity_eV": 4.16}, "film": {"formula": "ZrW2", "space_group": "Fd-3m", "lattice_lengths_A": [7.607, 7.607, 7.607], "face": "(111)", "cells_in_the_ending": 1, "outer_planes_before_relaxing": "Zr, W at 0.5 Å, Zr at 1.1 Å, W₃ at 2.7 Å", "on_the_relaxed_bare_face": "each element's outermost atom lies at a depth of 0.0 Å for Zr and 0.5 Å for W", "note": "The lattice lengths are the unstrained crystal's, and the bare levels the strained film's.", "bare_work_function_eV": 3.56}, "fit": "2 cells of ZrW₂(111) on 2 of TiO₂(101), with [10-1] along [10-1], in 50.1 Å² and 132 atoms; the film is strained by +1.5% and −1.5% in the plane and +0.1% along its normal", "values": {"electron_barrier_eV": 0.41, "hole_barrier_eV": 2.96, "work_of_separation_J_per_m2": 3.18, "shortest_distance_across_A": 2.05, "interface_dipole_eV": -1.02}, "standard_errors": {"electron_barrier_eV": 0.2, "hole_barrier_eV": 0.2, "interface_dipole_eV": 0.2}, "definitions": {"electron_barrier_eV": "The substrate's conduction edge less the Fermi level.", "hole_barrier_eV": "The Fermi level less the substrate's valence edge.", "work_of_separation_J_per_m2": "The energy to part the interface into two relaxed slabs, with the film still strained.", "shortest_distance_across_A": "The shortest distance between an atom of the substrate and one of the film.", "interface_dipole_eV": "How far joining raises the film's levels against the substrate's, from where a common vacuum level puts them.", "standard_errors": "Rough allowances for tied endings, a field in a slab, charge in r²SCAN's bands or a semimetal's gap on the k-mesh. They aren't statistical, and leave out the method's own error."}, "search": ["the learned potential PET-MAD, with D3's dispersion, relaxed 30 placings of 3 pairs of endings, and has a work of separation of 3.34 J/m² for this one", "TiO₂ ends, before relaxing and in one cell of its face, in O₂, Ti₂ at 0.8 Å, O₂ at 1.5 Å, O₂ at 2.5 Å", "ZrW₂ ends, before relaxing and in one cell of its face, in Zr, W at 0.5 Å, Zr at 1.1 Å, W₃ at 2.7 Å"], "other_endings": ["in the same DFT with ZrW₂ ending in W₃, Zr at 1.6 Å, W at 2.2 Å, Zr at 2.7 Å, which ranks 0.25 J/m² behind: electron barrier 0.66 eV, hole barrier 2.71 eV, dipole +0.25 eV and work of separation 2.91 J/m², with a bare work function of 5.07 eV for ZrW₂ and W–O nearest across (its joined cell's furthest atom, of Ti, moved 0.42 Å)", "in the same DFT with ZrW₂ ending in Zr, W₃ at 1.6 Å, which ranks 1.42 J/m² behind: electron barrier 0.45 eV, hole barrier 2.93 eV, dipole −1.72 eV and work of separation 1.99 J/m², with a bare work function of 2.89 eV for ZrW₂ and Zr–O nearest across (its joined cell's furthest atom, of Ti, moved 0.28 Å; less sure, for charge in r²SCAN's own bands)"], "bonding": "shortest distance across 2.05 Å (W–O, the film's atom first); contacts within 1.17 times their covalent radii and 0.7 Å of both atoms' shortest: W–O 8.0 per nm² at 2.05–2.35 Å, Zr–O 18.0 per nm² at 2.13–2.39 Å, W–Ti 2.0 per nm² at 2.79 Å", "structure": {"cell_A": [[0.0, 5.458, 0.0], [-9.175, 0.0, 0.0], [0.0, 0.0, 44.8]], "symbols": "O O Ti Ti O O O O Ti Ti O O O O Ti Ti O O O O Ti Ti O O O O Ti Ti O O O O Ti Ti O O O O Ti Ti O O O O Ti Ti O O O O Ti Ti O O O O Ti Ti O O O O Ti Ti O O O O Ti Ti O O O O Ti Ti O O O O Ti Ti O O O O Ti Ti O O O O Ti Ti O O W W W Zr W Zr W W W Zr W Zr W W W Zr W Zr W W W Zr W Zr W W W Zr W Zr W W W Zr W Zr", "substrate_atoms": 96, "positions_from_the_learned_potential_A": [[-3.26, 4.52, 6.72], [-3.63, 1.8, 6.71], [-4.36, 0.34, 7.52], [-2.52, 3.07, 7.52], [-1.39, 1.43, 8.16], [-0.9, 4.16, 8.16], [-3.22, 2.94, 9.19], [-3.66, 0.21, 9.19], [-4.69, 4.09, 9.87], [-2.19, 1.36, 9.87], [-1.38, 5.3, 10.66], [-0.91, 2.57, 10.66], [-3.18, 1.35, 11.63], [-3.7, 4.08, 11.63], [-4.59, 2.55, 12.4], [-2.29, 5.28, 12.4], [-1.4, 3.73, 13.15], [-0.9, 1.0, 13.15], [-3.19, 5.24, 14.13], [-3.69, 2.51, 14.13], [-4.59, 0.95, 14.88], [-2.29, 3.68, 14.88], [-1.4, 2.12, 15.64], [-0.9, 4.85, 15.64], [-3.19, 3.63, 16.61], [-3.69, 0.91, 16.61], [-4.59, 4.81, 17.37], [-2.29, 2.08, 17.37], [-1.4, 0.52, 18.13], [-0.9, 3.25, 18.13], [-3.19, 2.03, 19.1], [-3.69, 4.76, 19.1], [-4.59, 3.2, 19.86], [-2.29, 0.48, 19.86], [-1.38, 4.4, 20.68], [-0.92, 1.66, 20.6], [-3.22, 0.46, 21.69], [-3.7, 3.16, 21.6], [-4.58, 1.6, 22.33], [-2.24, 4.32, 22.38], [-1.36, 2.76, 23.09], [-0.97, 0.09, 23.24], [-3.25, 4.03, 24.07], [-3.79, 1.21, 24.46], [-4.9, 4.79, 24.55], [-2.4, 2.4, 24.65], [-0.91, 1.88, 25.68], [-1.39, 4.77, 25.97], [-7.84, 4.52, 6.72], [-8.21, 1.8, 6.71], [-8.95, 0.34, 7.52], [-7.11, 3.07, 7.52], [-5.98, 1.43, 8.16], [-5.49, 4.16, 8.16], [-7.81, 2.94, 9.19], [-8.25, 0.21, 9.19], [-0.11, 4.09, 9.87], [-6.77, 1.36, 9.87], [-5.97, 5.3, 10.66], [-5.5, 2.57, 10.66], [-7.77, 1.35, 11.63], [-8.28, 4.08, 11.63], [0.0, 2.55, 12.4], [-6.88, 5.28, 12.4], [-5.98, 3.73, 13.15], [-5.49, 1.0, 13.15], [-7.78, 5.24, 14.13], [-8.28, 2.51, 14.13], [0.0, 0.95, 14.88], [-6.88, 3.68, 14.88], [-5.98, 2.12, 15.64], [-5.49, 4.85, 15.64], [-7.78, 3.63, 16.61], [-8.28, 0.91, 16.61], [0.0, 4.81, 17.37], [-6.88, 2.08, 17.37], [-5.98, 0.52, 18.13], [-5.49, 3.25, 18.13], [-7.78, 2.03, 19.1], [-8.28, 4.76, 19.1], [0.0, 3.2, 19.86], [-6.88, 0.48, 19.86], [-5.98, 4.36, 20.63], [-5.54, 1.67, 20.74], [-7.86, 0.32, 21.53], [-8.25, 3.1, 21.66], [-0.03, 1.48, 22.29], [-6.88, 4.26, 22.19], [-5.82, 3.09, 23.36], [-5.69, 0.17, 23.05], [-8.02, 4.03, 24.82], [-8.1, 1.45, 23.87], [-9.11, 0.19, 24.96], [-6.9, 2.43, 24.94], [-6.12, 0.57, 25.69], [-5.29, 3.33, 25.87], [-6.74, 5.15, 38.05], [-6.74, 2.37, 38.05], [-4.41, 3.76, 38.09], [-4.44, 1.03, 36.6], [-5.97, 3.76, 35.96], [-7.51, 1.03, 35.44], [-5.22, 2.39, 33.78], [-5.22, 5.12, 33.78], [-2.93, 1.03, 33.78], [-7.52, 1.03, 32.12], [-4.46, 1.03, 31.57], [-6.0, 3.77, 31.05], [-3.7, 5.17, 29.33], [-3.7, 2.43, 29.39], [-5.99, 1.08, 29.39], [-5.98, 3.8, 27.83], [-2.91, 3.99, 27.15], [-4.44, 1.35, 26.75], [-2.15, 2.42, 38.05], [-2.15, 5.09, 38.05], [-9.0, 1.03, 38.09], [-9.03, 3.76, 36.6], [-1.38, 1.03, 35.96], [-2.92, 3.76, 35.44], [-0.63, 5.12, 33.78], [-0.63, 2.4, 33.78], [-7.52, 3.76, 33.78], [-2.94, 3.76, 32.12], [-9.06, 3.76, 31.58], [-1.42, 1.01, 31.01], [-8.31, 2.36, 29.43], [-8.32, 5.09, 29.39], [-1.43, 3.72, 29.34], [-1.37, 0.94, 27.63], [-7.44, 0.91, 27.27], [-8.99, 3.51, 26.79]], "relaxed_positions_A": [[-3.26, 4.52, 6.72], [-3.63, 1.8, 6.71], [-4.36, 0.34, 7.52], [-2.52, 3.07, 7.52], [-1.39, 1.43, 8.16], [-0.9, 4.16, 8.16], [-3.22, 2.94, 9.19], [-3.66, 0.21, 9.19], [-4.69, 4.09, 9.87], [-2.19, 1.36, 9.87], [-1.38, 5.3, 10.66], [-0.91, 2.57, 10.66], [-3.18, 1.35, 11.63], [-3.7, 4.08, 11.63], [-4.59, 2.55, 12.4], [-2.29, 5.28, 12.4], [-1.4, 3.73, 13.15], [-0.9, 1.0, 13.15], [-3.19, 5.24, 14.13], [-3.69, 2.51, 14.13], [-4.59, 0.95, 14.88], [-2.29, 3.68, 14.88], [-1.4, 2.12, 15.64], [-0.9, 4.85, 15.64], [-3.19, 3.63, 16.61], [-3.69, 0.91, 16.61], [-4.59, 4.81, 17.37], [-2.29, 2.08, 17.37], [-1.4, 0.52, 18.13], [-0.9, 3.25, 18.13], [-3.19, 2.03, 19.1], [-3.69, 4.76, 19.1], [-4.59, 3.2, 19.86], [-2.29, 0.48, 19.86], [-1.36, 4.41, 20.73], [-0.92, 1.66, 20.59], [-3.23, 0.49, 21.64], [-3.69, 3.22, 21.68], [-4.59, 1.59, 22.34], [-2.27, 4.35, 22.39], [-1.24, 2.9, 23.03], [-1.17, 0.32, 23.36], [-3.17, 3.91, 24.33], [-3.84, 1.14, 24.33], [-4.87, 4.75, 24.49], [-2.28, 2.16, 24.45], [-0.92, 1.83, 25.68], [-1.35, 4.75, 26.01], [-7.84, 4.52, 6.72], [-8.21, 1.8, 6.71], [-8.95, 0.34, 7.52], [-7.11, 3.07, 7.52], [-5.98, 1.43, 8.16], [-5.49, 4.16, 8.16], [-7.81, 2.94, 9.19], [-8.25, 0.21, 9.19], [-0.11, 4.09, 9.87], [-6.77, 1.36, 9.87], [-5.97, 5.3, 10.66], [-5.5, 2.57, 10.66], [-7.77, 1.35, 11.63], [-8.28, 4.08, 11.63], [0.0, 2.55, 12.4], [-6.88, 5.28, 12.4], [-5.98, 3.73, 13.15], [-5.49, 1.0, 13.15], [-7.78, 5.24, 14.13], [-8.28, 2.51, 14.13], [0.0, 0.95, 14.88], [-6.88, 3.68, 14.88], [-5.98, 2.12, 15.64], [-5.49, 4.85, 15.64], [-7.78, 3.63, 16.61], [-8.28, 0.91, 16.61], [0.0, 4.81, 17.37], [-6.88, 2.08, 17.37], [-5.98, 0.52, 18.13], [-5.49, 3.25, 18.13], [-7.78, 2.03, 19.1], [-8.28, 4.76, 19.1], [0.0, 3.2, 19.86], [-6.88, 0.48, 19.86], [-5.98, 4.36, 20.6], [-5.56, 1.69, 20.72], [-7.91, 0.27, 21.55], [-8.21, 3.05, 21.62], [-0.01, 1.51, 22.27], [-6.86, 4.25, 22.19], [-5.79, 3.11, 23.4], [-5.7, 0.15, 22.97], [-8.02, 4.01, 24.84], [-8.07, 1.43, 23.86], [-9.06, 0.18, 24.94], [-6.84, 2.35, 24.94], [-6.14, 0.54, 25.54], [-5.06, 3.28, 25.94], [-6.71, 5.05, 37.98], [-6.71, 2.26, 37.98], [-4.38, 3.66, 38.01], [-4.41, 0.93, 36.52], [-5.94, 3.66, 35.89], [-7.48, 0.93, 35.36], [-5.19, 2.29, 33.71], [-5.19, 5.02, 33.71], [-2.9, 0.93, 33.7], [-7.5, 0.93, 32.05], [-4.42, 0.93, 31.5], [-5.95, 3.67, 30.97], [-3.65, 5.05, 29.2], [-3.65, 2.34, 29.26], [-5.94, 0.95, 29.36], [-5.98, 3.67, 27.84], [-3.1, 3.93, 26.68], [-4.44, 1.21, 26.65], [-2.13, 2.32, 37.98], [-2.12, 4.99, 37.98], [-8.97, 0.93, 38.01], [-9.0, 3.66, 36.52], [-1.35, 0.93, 35.89], [-2.89, 3.66, 35.36], [-0.6, 5.02, 33.71], [-0.61, 2.3, 33.71], [-7.49, 3.66, 33.7], [-2.91, 3.66, 32.05], [-9.03, 3.65, 31.52], [-1.4, 0.92, 30.93], [-8.29, 2.26, 29.37], [-8.29, 4.99, 29.32], [-1.43, 3.64, 29.27], [-1.33, 0.87, 27.62], [-7.4, 0.88, 27.24], [-9.0, 3.44, 26.76]], "largest_force_eV_per_A": 0.055}, "notes_on_the_results": {"warnings": ["The Fermi level has reached r²SCAN's own conduction band, whose carriers hold it back, so the barriers are less sure. The edges are read just behind the relaxed atoms.", "The crystals have begun to react or mix, and the values include that. These atoms have lost at least half of their shortest bonds to their own crystal, and are bonded to the other: 1 O of TiO₂ (from Ti to W)."]}, "run_times": ["structure search with the learned potential PET-MAD and D3 (132 atoms): 357 s on 16 vCPUs (AMD EPYC).", "r²SCAN+rVV10 potentials and edges of a bulk crystal in our DFT code (6 atoms): 4 s on 16 vCPUs (AMD EPYC).", "HSE06 band edges of a bulk crystal in our DFT code (6 atoms): 6 s on 16 vCPUs (AMD EPYC).", "r²SCAN+rVV10 relaxation of a slab in our DFT code, 7 runs (36 to 132 atoms): 45 to 930 s each on 16 vCPUs (Intel Xeon).", "r²SCAN+rVV10 single point of a slab in our DFT code, 7 runs (36 to 132 atoms): 28 to 558 s each on 16 vCPUs (AMD EPYC, Intel Xeon)."]}